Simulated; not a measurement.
{"material": "Fm-3m YH₂(110) on F-43m CdS(110)", "family": "metals on semiconductors and insulators", "design": {"substrate": "CdS F-43m", "film": "YH2", "fit": 1}, "method": "One abrupt interface between two stoichiometric slabs in vacuum, at 0 K, with the film strained to the substrate. Indices are on the axes of each space group's standard setting. Each crystal was relaxed beforehand in r²SCAN+rVV10 in VASP. The learned potential PET-MAD ranked its faces and endings, and with D3 chose the arrangement, and but for magnetic metals and some other magnets set the film's thinning and inner displacements and each slab's far face, which DFT holds as they are. r²SCAN+rVV10 in our DFT code (PAW, 480 eV, dipole correction) relaxed up to 6 Å on each side of the interface, and the same atoms of each slab alone, for up to three pairs of endings. The values are those of the pair with the highest work of separation less the cost of its two cuts, which is the potential's less what the bare slabs gain in DFT. Band edges are those of the unstrained bulk crystals in HSE06, plus any spin–orbit shift from r²SCAN in VASP, lined up by the atoms' potentials in each slab's middle, and followed to the interface along any field there.", "check_against_measurements": {"summary": "The barriers were compared with published measurements on 249 pairs, whatever face was measured and with a pair's two barriers related by its measured gap, and were 0.45 eV off for electrons and 0.53 for holes (root mean square), with the largest misses on wide gaps. Their differences between two substrates under one metal beat predicting none, though for electrons only narrowly without the gaps of over 5 eV, but those between two metals on one substrate didn't: they were 0.44 eV off against 0.38, though 70% of those measured at 0.2 eV or more had the right sign. The works were compared with those of 62 pairs, mostly from liquid drops on ceramics or glass and then raised by 28% (the median by which the solid metals' calculated surface energies exceed their liquids' measured surface tensions), and were 0.76 J/m² too high on average, most of all on nitrides, SiC and diamond, and their differences were worse than predicting none (1.04 against 0.54 J/m²). The dipole is unchecked. Where two metals' barriers were calculated to differ by 0.65 eV or more, the measured difference was typically a third of that, so a ranking of metals is the calculation's, and may not hold in real contacts. The 25 electron barriers that were calculated at 0.6 eV or less, with 1.5 eV or more for holes, were 0.5 eV too low on average. About a fifth of the library was added after this comparison: most of its magnets, ordered alloys and semimetals, every crystal of over 24 atoms, and those with Pr, Nd or a noble gas. Eleven electron barriers with those metals, seven of them Cr's, were then 0.77 eV off, or 0.43 without Cr on BN, which was 2.2 eV too low. Three more were stopped unfinished.", "properties": {"electron barrier": {"bar": "missed, with an error in a change of substrate of 0.63 eV, against a bar of 0.40 and 1.31 for predicting no change", "least_change_taken_as_resolved": "0.65 eV"}, "hole barrier": {"bar": "missed, with an error in a change of substrate of 0.80 eV, against a bar of 0.40 and 1.71 for predicting no change", "least_change_taken_as_resolved": "0.8 eV"}}, "failed": {"a barrier's change between two metals on one substrate": "an error of 0.44 eV, against a bar of 0.40 and 0.38 for predicting no change", "work of separation": "an error in a change of 1.04 J/m², against a bar of 0.45 and 0.54 for predicting no change"}}, "known_limit": "Against measurements of liquid metals on crystals with a gap, this method's works of separation did worse than predicting no change. They are those of ideal, clean faces, and can be many times the measured ones, above all on diamond, SiC and nitrides. Our DFT code often warns that a k-mesh, which is shifted off Γ, lacks the crystal's symmetry. For 107 bulk crystals with that warning, the HSE06 gaps were within 0.1 eV of VASP's. Its effect on the slabs is untested.", "warnings": ["Nothing tests how far the two crystals would react in time, or whether this interface could be grown. Other faces, endings or oxygen contents can give very different values."], "caution": "Some of these results are doubtful; see the notes after them.", "substrate": {"formula": "CdS", "space_group": "F-43m", "lattice_lengths_A": [5.862, 5.862, 5.862], "face": "(110)", "cells_in_the_ending": 1, "outer_planes_before_relaxing": "CdS, CdS at 2.1 Å", "on_the_relaxed_bare_face": "each element's outermost atom lies at a depth of 0.0 Å for S and 0.7 Å for Cd", "hse06_gap_eV": 2.11, "r2scan_rvv10_gap_without_spin_orbit_coupling_eV": 1.5, "spin_orbit_coupling_included": true, "bare_ionisation_energy_eV": 6.69, "bare_electron_affinity_eV": 4.58}, "film": {"formula": "YH2", "space_group": "Fm-3m", "lattice_lengths_A": [5.192, 5.192, 5.192], "face": "(110)", "cells_in_the_ending": 1, "outer_planes_before_relaxing": "YH₂, YH₂ at 1.8 Å", "on_the_relaxed_bare_face": "each element's outermost atom lies at a depth of 0.0 Å for H and 0.3 Å for Y", "note": "The lattice lengths are the unstrained crystal's, and the bare levels the strained film's.", "bare_work_function_eV": 1.73}, "fit": "4 cells of YH₂(110) on 3 of CdS(110), with [1-10] along [1-1-2], in 72.9 Å² and 150 atoms; the film is strained by −2.2% and −2.2% in the plane and +1.0% along its normal", "values": {"electron_barrier_eV": 0.01, "hole_barrier_eV": 2.1, "work_of_separation_J_per_m2": 1.21, "shortest_distance_across_A": 2.63, "interface_dipole_eV": -2.87}, "standard_errors": {"electron_barrier_eV": 0.2, "hole_barrier_eV": 0.2, "interface_dipole_eV": 0.2}, "definitions": {"electron_barrier_eV": "The substrate's conduction edge less the Fermi level.", "hole_barrier_eV": "The Fermi level less the substrate's valence edge.", "work_of_separation_J_per_m2": "The energy to part the interface into two relaxed slabs, with the film still strained.", "shortest_distance_across_A": "The shortest distance between an atom of the substrate and one of the film.", "interface_dipole_eV": "How far joining raises the film's levels against the substrate's, from where a common vacuum level puts them.", "standard_errors": "Rough allowances for tied endings, a field in a slab, charge in r²SCAN's bands or a semimetal's gap on the k-mesh. They aren't statistical, and leave out the method's own error."}, "search": ["the learned potential PET-MAD, with D3's dispersion, relaxed 32 placings, and has a work of separation of 1.52 J/m² for this one", "CdS ends, before relaxing and in one cell of its face, in CdS, CdS at 2.1 Å", "YH₂ ends, before relaxing and in one cell of its face, in YH₂, YH₂ at 1.8 Å"], "other_endings": [], "bonding": "shortest distance across 2.63 Å (Y–S, the film's atom first); contacts within 1.17 times their covalent radii and 0.7 Å of both atoms' shortest: Y–S 8.2 per nm² at 2.63–2.92 Å, Y–Cd 6.9 per nm² at 3.05–3.32 Å", "structure": {"cell_A": [[4.145, 5.862, 0.0], [-8.29, 5.862, 0.0], [0.0, 0.0, 48.0]], "symbols": "Cd S Cd S Cd S Cd S Cd S Cd S Cd S Cd S Cd S Cd S Cd S Cd S Cd S Cd S Cd S Cd S Cd S Cd S Cd S Cd S Cd S Cd S Cd S Cd S Cd S Cd S Cd S Cd S Cd S Cd S Cd S Cd S Cd S Y H H Y H H Y H H Y H H Y H H Y H H Y H H Y H H Y H H Y H H Y H H Y H H Y H H Y H H Y H H Y H H Y H H Y H H Y H H Y H H Y H H Y H H Y H H Y H H Y H H Y H H Y H H Y H H", "substrate_atoms": 66, "positions_from_the_learned_potential_A": [[-4.14, 6.3, 7.45], [-2.06, 7.45, 6.81], [-2.07, 8.83, 8.9], [-4.14, 10.28, 9.07], [-4.14, 5.91, 11.14], [-2.07, 7.37, 11.04], [-2.07, 8.79, 13.15], [-4.15, 10.26, 13.15], [-4.15, 5.86, 15.22], [-2.07, 7.33, 15.22], [-2.07, 8.79, 17.29], [-4.15, 10.26, 17.29], [-4.15, 5.86, 19.37], [-2.07, 7.33, 19.37], [-2.07, 8.79, 21.44], [-4.15, 10.26, 21.44], [-4.09, 5.85, 23.52], [-2.0, 7.3, 23.49], [-1.88, 8.88, 25.44], [-4.19, 9.83, 25.04], [-4.76, 5.91, 28.23], [-1.67, 7.71, 27.72], [0.01, 0.44, 7.45], [-6.21, 7.45, 6.81], [2.08, 2.96, 8.9], [0.01, 4.42, 9.07], [0.0, 0.05, 11.14], [-6.21, 7.37, 11.04], [2.07, 2.93, 13.15], [0.0, 4.4, 13.15], [0.0, 0.0, 15.22], [-6.22, 7.33, 15.22], [2.07, 2.93, 17.29], [0.0, 4.4, 17.29], [0.0, 0.0, 19.37], [-6.22, 7.33, 19.37], [2.07, 2.93, 21.44], [0.0, 4.4, 21.44], [3.98, 5.92, 23.44], [-6.27, 7.16, 23.38], [-6.38, 8.54, 25.42], [0.09, 4.48, 25.54], [-4.56, 10.53, 27.35], [-6.66, 7.53, 27.69], [0.01, 6.3, 7.45], [-2.06, 1.59, 6.81], [-2.07, 2.96, 8.9], [-4.14, 4.42, 9.07], [0.0, 5.91, 11.14], [-2.07, 1.51, 11.04], [-2.07, 2.93, 13.15], [-4.15, 4.4, 13.15], [0.0, 5.86, 15.22], [-2.07, 1.47, 15.22], [-2.07, 2.93, 17.29], [-4.15, 4.4, 17.29], [0.0, 5.86, 19.37], [-2.07, 1.47, 19.37], [-2.07, 2.93, 21.44], [-4.15, 4.4, 21.44], [0.1, 5.93, 23.4], [-2.09, 1.66, 23.71], [-2.09, 3.23, 25.81], [-4.17, 4.7, 25.81], [0.35, 6.33, 27.09], [-2.05, 1.92, 28.04], [-4.1, 3.39, 40.88], [-2.05, 4.14, 41.19], [0.07, 2.64, 41.19], [-0.99, 3.39, 39.23], [-0.98, 1.18, 39.19], [-3.07, 2.66, 39.18], [-4.1, 3.38, 37.32], [-2.0, 4.1, 37.34], [0.02, 2.67, 37.34], [-0.99, 3.38, 35.48], [-0.98, 1.18, 35.49], [-3.08, 2.66, 35.48], [-4.1, 3.38, 33.62], [-2.02, 4.11, 33.61], [0.02, 2.67, 33.59], [-1.02, 3.41, 31.72], [-0.97, 1.19, 31.71], [-3.11, 2.62, 31.65], [-3.97, 3.19, 29.63], [-1.9, 4.18, 29.82], [0.12, 2.73, 30.06], [0.05, 0.45, 40.88], [-6.19, 7.07, 41.19], [-4.08, 5.57, 41.19], [-5.14, 6.32, 39.23], [-5.13, 4.11, 39.19], [-7.22, 5.59, 39.18], [0.05, 0.45, 37.32], [-6.14, 7.03, 37.34], [-4.13, 5.6, 37.34], [-5.14, 6.31, 35.48], [-5.12, 4.11, 35.49], [-7.22, 5.59, 35.48], [0.05, 0.47, 33.63], [-6.14, 7.03, 33.58], [-4.12, 5.6, 33.63], [-5.11, 6.25, 31.7], [-5.18, 4.09, 31.83], [-7.25, 5.63, 31.75], [-0.04, 0.58, 29.71], [-6.42, 7.17, 30.37], [-3.38, 4.97, 31.18], [-2.02, 6.32, 40.88], [0.02, 7.07, 41.19], [2.14, 5.57, 41.19], [1.08, 6.32, 39.23], [1.09, 4.11, 39.19], [-1.0, 5.59, 39.18], [-2.03, 6.31, 37.32], [0.07, 7.03, 37.34], [2.09, 5.6, 37.34], [1.08, 6.31, 35.48], [1.1, 4.11, 35.49], [-1.0, 5.59, 35.48], [-2.03, 6.32, 33.68], [0.06, 7.05, 33.62], [2.12, 5.58, 33.63], [1.1, 6.28, 31.77], [1.11, 4.07, 31.74], [-1.01, 5.62, 31.8], [-2.1, 6.35, 30.0], [-0.02, 6.93, 30.05], [2.13, 5.5, 30.05], [2.12, 3.39, 40.88], [-4.12, 10.0, 41.19], [-2.0, 8.51, 41.19], [-3.06, 9.25, 39.23], [-3.06, 7.04, 39.19], [-5.15, 8.52, 39.18], [2.12, 3.38, 37.32], [-4.07, 9.96, 37.34], [-2.06, 8.54, 37.34], [-3.06, 9.24, 35.48], [-3.05, 7.04, 35.49], [-5.15, 8.52, 35.48], [2.11, 3.37, 33.64], [-4.1, 9.98, 33.64], [-2.03, 8.51, 33.65], [-3.07, 9.28, 31.78], [-3.06, 7.1, 31.84], [-5.15, 8.52, 31.76], [2.22, 3.33, 29.81], [-4.14, 10.12, 30.14], [-1.76, 8.44, 30.36]], "relaxed_positions_A": [[-4.14, 6.3, 7.45], [-2.06, 7.45, 6.81], [-2.07, 8.83, 8.9], [-4.14, 10.28, 9.07], [-4.14, 5.91, 11.14], [-2.07, 7.37, 11.04], [-2.07, 8.79, 13.15], [-4.15, 10.26, 13.15], [-4.15, 5.86, 15.22], [-2.07, 7.33, 15.22], [-2.07, 8.79, 17.29], [-4.15, 10.26, 17.29], [-4.15, 5.86, 19.37], [-2.07, 7.33, 19.37], [-2.07, 8.79, 21.44], [-4.15, 10.26, 21.44], [-4.07, 5.79, 23.6], [-2.0, 7.28, 23.47], [-1.79, 8.77, 25.51], [-4.11, 9.78, 25.11], [-4.85, 6.06, 28.47], [-1.48, 7.36, 27.62], [0.01, 0.44, 7.45], [-6.21, 7.45, 6.81], [2.08, 2.96, 8.9], [0.01, 4.42, 9.07], [0.0, 0.05, 11.14], [-6.21, 7.37, 11.04], [2.07, 2.93, 13.15], [0.0, 4.4, 13.15], [0.0, 0.0, 15.22], [-6.22, 7.33, 15.22], [2.07, 2.93, 17.29], [0.0, 4.4, 17.29], [0.0, 0.0, 19.37], [-6.22, 7.33, 19.37], [2.07, 2.93, 21.44], [0.0, 4.4, 21.44], [4.01, 5.86, 23.49], [-6.24, 7.11, 23.32], [-6.36, 8.48, 25.35], [0.17, 4.45, 25.5], [-4.87, 10.58, 27.29], [-6.73, 7.51, 27.66], [0.01, 6.3, 7.45], [-2.06, 1.59, 6.81], [-2.07, 2.96, 8.9], [-4.14, 4.42, 9.07], [0.0, 5.91, 11.14], [-2.07, 1.51, 11.04], [-2.07, 2.93, 13.15], [-4.15, 4.4, 13.15], [0.0, 5.86, 15.22], [-2.07, 1.47, 15.22], [-2.07, 2.93, 17.29], [-4.15, 4.4, 17.29], [0.0, 5.86, 19.37], [-2.07, 1.47, 19.37], [-2.07, 2.93, 21.44], [-4.15, 4.4, 21.44], [0.12, 5.93, 23.44], [-2.04, 1.65, 23.68], [-2.06, 3.26, 25.76], [-4.17, 4.68, 25.88], [0.71, 5.96, 27.47], [-2.0, 2.09, 28.03], [-4.14, 3.42, 40.86], [-2.09, 4.18, 41.17], [0.02, 2.68, 41.18], [-1.04, 3.43, 39.21], [-1.03, 1.22, 39.17], [-3.12, 2.7, 39.17], [-4.14, 3.42, 37.3], [-2.04, 4.14, 37.32], [-0.03, 2.71, 37.32], [-1.03, 3.42, 35.47], [-1.02, 1.22, 35.47], [-3.12, 2.7, 35.47], [-4.13, 3.45, 33.56], [-2.02, 4.11, 33.68], [-0.02, 2.7, 33.56], [-1.11, 3.48, 31.74], [-1.01, 1.25, 31.69], [-3.17, 2.63, 31.59], [-4.06, 3.11, 29.49], [-2.17, 4.2, 29.94], [0.05, 2.79, 30.07], [0.0, 0.49, 40.86], [-6.24, 7.11, 41.17], [-4.12, 5.61, 41.18], [-5.18, 6.36, 39.21], [-5.17, 4.15, 39.17], [-7.26, 5.63, 39.17], [0.0, 0.49, 37.3], [-6.19, 7.07, 37.32], [-4.17, 5.64, 37.32], [-5.18, 6.35, 35.47], [-5.17, 4.15, 35.47], [-7.27, 5.63, 35.47], [0.0, 0.5, 33.62], [-6.19, 7.07, 33.56], [-4.21, 5.66, 33.68], [-5.15, 6.31, 31.76], [-5.17, 4.12, 31.69], [-7.29, 5.66, 31.74], [-0.13, 0.65, 29.68], [-6.47, 7.19, 30.38], [-3.08, 5.0, 31.93], [-2.07, 6.36, 40.86], [-0.02, 7.11, 41.17], [2.1, 5.61, 41.18], [1.04, 6.36, 39.21], [1.04, 4.15, 39.17], [-1.04, 5.63, 39.17], [-2.07, 6.35, 37.3], [0.03, 7.07, 37.32], [2.05, 5.64, 37.32], [1.04, 6.35, 35.47], [1.05, 4.15, 35.47], [-1.05, 5.63, 35.47], [-2.11, 6.32, 33.6], [-0.0, 7.09, 33.6], [2.07, 5.62, 33.63], [1.06, 6.3, 31.79], [1.06, 4.09, 31.73], [-1.0, 5.68, 31.77], [-2.1, 6.37, 29.98], [-0.05, 6.95, 30.08], [2.1, 5.54, 30.08], [2.08, 3.42, 40.86], [-4.17, 10.04, 41.17], [-2.05, 8.54, 41.18], [-3.11, 9.29, 39.21], [-3.1, 7.08, 39.17], [-5.19, 8.56, 39.17], [2.07, 3.42, 37.3], [-4.12, 10.0, 37.32], [-2.1, 8.57, 37.32], [-3.11, 9.28, 35.47], [-3.09, 7.08, 35.47], [-5.19, 8.56, 35.47], [2.08, 3.42, 33.64], [-4.12, 10.01, 33.6], [-2.07, 8.56, 33.6], [-3.1, 9.33, 31.72], [-3.09, 7.17, 31.79], [-5.18, 8.57, 31.74], [2.14, 3.36, 29.84], [-4.14, 10.14, 29.98], [-1.92, 8.51, 30.16]], "largest_force_eV_per_A": 0.033}, "notes_on_the_results": {"warnings": ["The Fermi level has reached r²SCAN's own conduction band, whose carriers hold it back, so the barriers are less sure. The edges are read just behind the relaxed atoms.", "The joined cell has rearranged, moving an atom of Cd in CdS by 1.4 Å and an atom of H in YH₂ by 2.4 Å, and another search could end elsewhere.", "The crystals have begun to react or mix, and the values include that. These atoms have lost at least half of their shortest bonds to their own crystal, and are bonded to the other: 1 Cd of CdS (from S to Y)."]}, "run_times": ["structure search with the learned potential PET-MAD and D3 (150 atoms): 308 s on 16 vCPUs (AMD EPYC).", "r²SCAN+rVV10 potentials and edges of a bulk crystal in our DFT code (2 atoms): 13 s on 16 vCPUs (Intel Xeon).", "HSE06 band edges of a bulk crystal in our DFT code (2 atoms): 7 s on 16 vCPUs (Intel Xeon).", "r²SCAN+rVV10 relaxation of a slab in our DFT code, 3 runs (66 to 150 atoms): 29 to 797 s each on 16 vCPUs (AMD EPYC, Intel Xeon).", "r²SCAN+rVV10 single point of a slab in our DFT code, 3 runs (66 to 150 atoms): 104 to 727 s each on 16 vCPUs (AMD EPYC, Intel Xeon)."]}